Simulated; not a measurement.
{"property": "how strain changes a point defect's energies", "host": "β-Ga2O3", "formula": "Ga2O3", "defect": "Li on a site of Ga paired with Li on a site of Ga", "symbol": "Li_Ga–Li_Ga", "method": "Plane-wave PAW DFT, in a supercell of 170 sites with one k-point away from Γ, Gaussian smearing of 0.01 eV and no symmetry, at 0 K and without vibrations, dispersion or spin–orbit coupling. Each charge starts from its own lowest site, structure and spin, which a search of many sites, rebonded shapes and random moves had found in r²SCAN and HSE06, without strain and with an older build. HSE06 relaxed the atoms to 0.005 eV/Å without strain, and to 0.01 at each strain of the series. DD-r²SCAN and r²SCAN each moved the atoms again, without strain. Each method has its own lattice and elastic constants, and its cutoff's middle is 510 eV in HSE06, 570 eV in DD-r²SCAN and 570 eV in r²SCAN. DD-r²SCAN is a dielectric-dependent global hybrid on r²SCAN, whose 26.5% of exact exchange is the inverse of r²SCAN's optical permittivity. G₀W₀ gives only the slope of the host's gap, on r²SCAN's orbitals and lattice and among 4×2×2 k-points, and warned that its gap or screening isn't converged. Each relaxed cell was searched for lower electronic states, with an open shell's net spin held. A strained one starts from the unstrained structure and magnetic order, so another form may come lower under strain. Dipoles come from the stress less the perfect supercell's, averaged over the defect's own symmetry. Charged formation energies have Kumagai and Oba's correction, with r²SCAN's static permittivity and its slope in the strain. Their dipoles take the band edge's own slope, in place of the program's estimated offset.", "known_error": "Against measurements, and as a share of their mean size, HSE06 missed the volumes of 12 dopants in Si, Ge, GaAs and diamond by 20% on average, the pressure shifts of 16 levels in Si, Ge, GaAs and InP by 19%, and the traceless dipoles of 6 defects in Si and diamond by 26%, with every clear sign right. Most of those levels' shifts are largely the band's own. No other host was checked, and so no oxide or nitride.", "definitions": "Strain and stress are positive in tension. The conventional cell's a lies along x and its b in the plane of x and y, and tensors are listed as xx, yy, zz, yz, xz and xy. The elastic dipole is minus the formation energy's slope in the strain, with the atoms' chemical potentials fixed. The relaxation volume is that energy's slope in the pressure, where 1 Å³ is 6.24 meV/GPa. It's the crystal's change of volume at a fixed number of sites. An atom's listed neighbours are only its nearest, and may leave out bonds that are over about a tenth longer. A charged defect's values depend on where its electrons go, and have the Fermi level tied to the valence band's top unless they name the conduction band. Where a strain splits either edge, dipoles and slopes take its mean, while the series takes the highest valence state and the lowest conduction one. Under biaxial strain the crystal is a film on the named plane with a free face, and under uniaxial stress a bar along the named direction with free sides, both by linear elasticity. The values hold only for the printed form and its copies under the host's symmetry. Any form on an unlike site or along an unlike bond wasn't strained, though it can lie close in energy and have slopes of the other sign.", "notes": ["At the charge -3: In the search this pair lay above its separated parts at every Fermi level, so it isn't bound, and would last only while they can't move.", "By the search it can also take the charge -4, +1 and +2, at which it wasn't strained.", "All the methods share a supercell and k-point that needn't have the host's symmetry. Where an unpaired electron has nearly equal orbitals to choose from, that can pick one or turn the dipole."], "host_crystal": {"space_group": "C2/m", "a_b_c_Å": {"HSE06": [12.279, 3.042, 5.808], "DD-r²SCAN": [12.163, 3.017, 5.77], "r²SCAN": [12.256, 3.04, 5.809]}, "β_in_HSE06_degrees": 103.8, "volume_per_atom_Å3": {"HSE06": 10.53, "DD-r²SCAN": 10.28, "r²SCAN": 10.51}, "bulk_modulus_GPa": {"HSE06": 181, "DD-r²SCAN": 197, "r²SCAN": 181}, "elastic_constants_in_HSE06_GPa": {"C11": 246, "C12": 127, "C13": 135, "C15": -19, "C22": 357, "C23": 81, "C25": 14, "C33": 358, "C35": 8, "C44": 52, "C46": 18, "C55": 76, "C66": 99}, "band_gap_eV": {"HSE06": 4.19, "DD-r²SCAN": 5.74, "r²SCAN": 3.02}, "gap_under_pressure_meV_per_GPa": {"HSE06": 46.3, "DD-r²SCAN": 44.7, "r²SCAN": 45.0, "G₀W₀": 53.8}, "dipole_to_add_per_unit_charge_for_the_conduction_band_in_HSE06_eV": [8.4, 7.8, 9.0, 0.0, -0.6, 0.0]}, "states": [{"charge": 0, "net_spin_μB": 0, "structure_in_HSE06": {"point_group_within_0.1_Å": "2/m", "in_words": "One Li has 2 O at 1.85 to 1.86 Å and 2 O at 2.08 Å, and lies 0.15 Å from a site of Ga, which in the perfect crystal has 4 neighbours at a mean 1.84 Å. A second has the same distances. The host's other largest moves are O by 0.68 Å, O by 0.68 Å, O by 0.68 Å and O by 0.68 Å.", "nearest_atoms_Å": ["Li -0.83 0.00 -1.59", "Li 0.82 0.00 1.58", "O -1.08 0.00 -3.42", "O 1.07 0.00 3.41", "O -2.19 0.00 -0.33", "O 2.18 0.00 0.32", "O 0.16 -1.60 -0.71", "O -0.17 -1.60 0.71", "O -0.17 1.60 0.70", "O 0.16 1.60 -0.71"]}, "Bader_charges_and_volumes_in_HSE06": "Li +0.89 e and 3.1 Å³; Li +0.89 e and 3.1 Å³; the perfect host's Ga +2.01 e and 7.7 Å³; the perfect host's O -1.34 e and 12.4 Å³", "elastic_dipole_eV": {"HSE06": [19.3, 5.4, -5.5, 0.0, 2.0, 0.0], "DD-r²SCAN": [19.9, 5.0, -5.7, 0.0, 2.5, 0.0], "r²SCAN": [19.0, 5.1, -5.3, 0.0, 2.3, 0.0]}, "relaxation_volume_Å3": {"HSE06": 7.6, "DD-r²SCAN": 7.1, "r²SCAN": 7.6}, "slopes_of_the_formation_energy": {"meV_per_%_of_biaxial_strain": {"(0 0 1)": {"HSE06": -283, "DD-r²SCAN": -289, "r²SCAN": -277}}, "meV_per_%_of_strain_under_uniaxial_stress": {"[1 0 0]": {"HSE06": -202, "DD-r²SCAN": -212, "r²SCAN": -200}}}}, {"charge": -1, "net_spin_μB": 1, "structure_in_HSE06": {"point_group_within_0.04_Å": "2", "in_words": "One Li has 3 O at 1.87 to 1.91 Å and 1 O at 2.10 Å, and lies on a site of Ga, which in the perfect crystal has 4 neighbours at a mean 1.84 Å. One Li has 3 O at 1.87 to 1.92 Å and 1 O at 2.10 Å, and lies on a site of Ga, which in the perfect crystal has 4 neighbours at a mean 1.84 Å. The host's other largest moves are O by 0.69 Å and O by 0.67 Å. The largest moments, in μB, are 0.47 on O and 0.46 on O.", "nearest_atoms_Å": ["Li -0.80 0.00 -1.59", "Li 0.79 0.00 1.58", "O -1.11 -0.04 -3.43", "O -2.18 -0.06 -0.32", "O 1.11 -0.04 3.43", "O 2.17 -0.06 0.31", "O 0.26 1.51 -1.10", "O -0.28 1.51 1.08", "O 0.17 -1.65 -0.71", "O -0.17 -1.65 0.71"]}, "Bader_charges_and_volumes_in_HSE06": "Li +0.89 e and 3.0 Å³; Li +0.89 e and 3.0 Å³", "elastic_dipole_eV": {"HSE06": [15.4, 5.0, -3.1, 0.0, 1.3, 0.0], "DD-r²SCAN": [16.1, 4.6, -3.3, 0.0, 1.6, 0.0], "r²SCAN": [15.0, 4.5, -3.0, 0.0, 1.6, 0.0]}, "relaxation_volume_Å3": {"HSE06": 6.5, "DD-r²SCAN": 6.2, "r²SCAN": 6.4}, "relaxation_volume_with_the_Fermi_level_at_the_conduction_band_Å3": {"HSE06": -0.9, "DD-r²SCAN": -1.0, "r²SCAN": -0.8}, "slopes_of_the_formation_energy": {"meV_per_%_of_biaxial_strain": {"(0 0 1)": {"HSE06": -224, "DD-r²SCAN": -230, "r²SCAN": -216}}, "meV_per_%_of_strain_under_uniaxial_stress": {"[1 0 0]": {"HSE06": -154, "DD-r²SCAN": -164, "r²SCAN": -152}}}}, {"charge": -3, "net_spin_μB": 1, "structure_in_HSE06": {"point_group_within_0.04_Å": "1", "in_words": "One Li has 4 O at 1.85 to 1.95 Å, and lies 0.16 Å from a site of Ga, which in the perfect crystal has 4 neighbours at a mean 1.84 Å. One Li has 6 O at 1.98 to 2.36 Å, and lies on a site of Ga, which in the perfect crystal has 6 neighbours at a mean 2.00 Å. The largest moments, in μB, are 0.88 on O.", "nearest_atoms_Å": ["Li 0.09 0.79 1.51", "Li -0.09 -0.79 -1.51", "O 1.09 -0.75 1.69", "O 1.11 2.33 1.67", "O -1.37 0.79 2.74", "O -0.40 0.92 -0.38", "O 1.87 -0.72 -1.23", "O -0.55 -2.36 -0.36", "O -2.03 -0.71 -2.35", "O 0.06 -2.39 -3.04", "O 0.07 0.97 -3.07"]}, "Bader_charges_and_volumes_in_HSE06": "Li +0.89 e and 2.8 Å³; Li +0.90 e and 3.0 Å³", "elastic_dipole_eV": {"HSE06": [6.8, 6.6, 6.0, -0.4, -0.7, 0.2], "DD-r²SCAN": [6.6, 6.3, 5.8, -0.4, -0.7, 0.3], "r²SCAN": [6.8, 6.1, 5.0, -0.4, -0.3, 0.3]}, "relaxation_volume_Å3": {"HSE06": 5.8, "DD-r²SCAN": 5.1, "r²SCAN": 5.4}, "relaxation_volume_with_the_Fermi_level_at_the_conduction_band_Å3": {"HSE06": -16.5, "DD-r²SCAN": -16.4, "r²SCAN": -16.3}, "slopes_of_the_formation_energy": {"meV_per_%_of_biaxial_strain": {"(0 0 1)": {"HSE06": -97, "DD-r²SCAN": -91, "r²SCAN": -97}}, "meV_per_%_of_strain_under_uniaxial_stress": {"[1 0 0]": {"HSE06": -27, "DD-r²SCAN": -26, "r²SCAN": -32}}}}], "levels": [{"transition": "(0/-1)", "above_the_valence_band_eV": {"HSE06": 2.07, "DD-r²SCAN": 2.61, "r²SCAN": 0.88}, "growth_of_its_distance_from_the_valence_band_meV_per_GPa": {"HSE06": -7, "DD-r²SCAN": -6, "r²SCAN": -8}, "growth_of_its_distance_from_the_conduction_band_meV_per_GPa": {"HSE06": 53, "DD-r²SCAN": 51, "r²SCAN": 53}}, {"transition": "(-1/-3)", "notes": ["These charges' lowest forms are different centres, on unlike sites, along unlike axes or with their parts exchanged. So this level and its shifts hold only if the defect can move from one to the other."], "above_the_valence_band_eV": {"HSE06": 2.18, "DD-r²SCAN": 2.69, "r²SCAN": 1.3}, "growth_of_its_distance_from_the_valence_band_meV_per_GPa": {"HSE06": -2, "DD-r²SCAN": -3, "r²SCAN": -3}, "growth_of_its_distance_from_the_conduction_band_meV_per_GPa": {"HSE06": 49, "DD-r²SCAN": 48, "r²SCAN": 48}}], "agreement_of_the_methods": "Each of the defect's volumes and slopes has 3 methods. Of the 14 that aren't close to zero, they agree on every sign, and their range is a median 6% of the largest size. They agree on the order of the charges' volumes.", "series_in_HSE06": {"hydrostatic_pressure": {"volume_change_%": [-1.5, 0.0, 1.5], "pressure_GPa": [2.8, 0.0, -2.63], "band_gap_eV": [4.316, 4.19, 4.065], "charge_0": {"change_in_formation_energy_meV": [122, 0, -135], "mean_distance_from_Li_to_its_2_nearest_O_Å": [1.838, 1.853, 1.868]}, "charge_-1": {"change_in_formation_energy_meV": [106, 0, -118], "mean_distance_from_Li_to_its_3_nearest_O_Å": [1.87, 1.887, 1.905]}, "charge_-3": {"change_in_formation_energy_meV": [90, 0, -109], "mean_distance_from_Li_to_its_4_nearest_O_Å": [1.951, 1.966, 1.983]}, "(0/-1)_above_the_valence_band_eV": [2.05, 2.066, 2.083], "(-1/-3)_between_different_centres_above_the_valence_band_eV": [2.175, 2.183, 2.187]}, "biaxial_strain_on_(0 0 1)": {"strain_%": [-2.0, -1.0, 0.0, 1.0, 2.0], "stress_GPa": [-7.17, -3.62, 0.0, 3.62, 7.17], "volume_change_per_unit_strain": 1.39, "band_gap_eV": [4.386, 4.293, 4.19, 4.038, 3.861], "rise_of_the_valence_top_beyond_its_mean_slope_meV": [-2, -1, 0, 41, 98], "charge_0": {"change_in_formation_energy_meV": [547, 277, 0, -294, -615], "mean_distance_from_Li_to_its_2_nearest_O_Å": [1.845, 1.848, 1.853, 1.857, 1.863]}, "charge_-1": {"change_in_formation_energy_meV": [422, 218, 0, -278, -599], "mean_distance_from_Li_to_its_3_nearest_O_Å": [1.867, 1.877, 1.887, 1.898, 1.911]}, "charge_-3": {"change_in_formation_energy_meV": [138, 85, 0, -241, -565], "mean_distance_from_Li_to_its_4_nearest_O_Å": [1.941, 1.952, 1.966, 1.984, 2.002]}, "(0/-1)_above_the_valence_band_eV": [1.941, 2.007, 2.066, 2.082, 2.083], "(-1/-3)_between_different_centres_above_the_valence_band_eV": [2.041, 2.117, 2.183, 2.202, 2.2]}, "uniaxial_stress_along_[1 0 0]": {"strain_%": [-1.0, 0.0, 1.0], "stress_GPa": [-1.6, 0.0, 1.59], "volume_change_per_unit_strain": 0.39, "band_gap_eV": [4.221, 4.19, 4.157], "charge_0": {"change_in_formation_energy_meV": [204, 0, -201], "mean_distance_from_Li_to_its_2_nearest_O_Å": [1.852, 1.853, 1.854]}, "charge_-1": {"change_in_formation_energy_meV": [155, 0, -154], "mean_distance_from_Li_to_its_3_nearest_O_Å": [1.885, 1.887, 1.89]}, "charge_-3": {"change_in_formation_energy_meV": [28, 0, -40], "mean_distance_from_Li_to_its_4_nearest_O_Å": [1.963, 1.966, 1.97]}, "(0/-1)_above_the_valence_band_eV": [2.017, 2.066, 2.112], "(-1/-3)_between_different_centres_above_the_valence_band_eV": [2.119, 2.183, 2.24]}}, "run_times": ["HSE06 relaxation and search for lower states of the perfect supercell, in the DFT code (170 atoms): 29 s on one H200.", "HSE06 relaxation and search for lower states, in the DFT code, 3 runs (170 atoms): 35 to 51 s each on one H100.", "HSE06 relaxations and searches for lower states under strain of the perfect supercell, in the DFT code, 2 runs (170 atoms): 53 to 57 s each on one H200.", "HSE06 relaxations and searches for lower states under strain of the perfect supercell, in the DFT code (170 atoms): 91 s on one H100.", "HSE06 relaxations and searches for lower states under strain, in the DFT code, 3 runs (170 atoms): 192 to 292 s each on one H100.", "DD-r²SCAN relaxation and search for lower states of the perfect supercell, in the DFT code (170 atoms): 42 s on one H200.", "DD-r²SCAN relaxation and search for lower states, in the DFT code, 3 runs (170 atoms): 51 to 73 s each on one H100.", "r²SCAN relaxation and search for lower states of the perfect supercell, in the DFT code (170 atoms): 139 s on 8 vCPUs (AMD EPYC).", "r²SCAN relaxation and search for lower states, in the DFT code, 3 runs (170 atoms): 295 to 586 s each on 8 vCPUs (Intel Xeon)."]}